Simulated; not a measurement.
{"material": "P2₁/c LaTaO₄(001) on Pnnm OsAs₂(010)", "family": "junctions of semiconductors and insulators", "design": {"substrate": "OsAs2", "film": "LaTaO4", "fit": 1}, "method": "One abrupt interface between two stoichiometric slabs in vacuum, at 0 K, with the film strained to the substrate. Indices are on the axes of each space group's standard setting. Each crystal was relaxed beforehand in r²SCAN+rVV10 in VASP. The learned potential PET-MAD ranked its faces and endings, and with D3 chose the arrangement, and but for magnetic metals and some other magnets set the film's thinning and inner displacements and each slab's far face, which DFT holds as they are. r²SCAN+rVV10 in our DFT code (PAW, 480 eV, dipole correction) relaxed up to 6 Å on each side of the interface, and the same atoms of each slab alone, for up to three pairs of endings. The values are those of the pair with the highest work of separation less the cost of its two cuts, which is the potential's less what the bare slabs gain in DFT. Band edges are those of the unstrained bulk crystals in HSE06, plus any spin–orbit shift from r²SCAN in VASP, lined up by the atoms' potentials in each slab's middle, and followed to the interface along any field there.", "check_against_measurements": {"summary": "The valence offsets were compared with published measurements on 103 pairs, whatever face was measured, and the conduction offsets on 40, many of them derived from measured gaps. They were 0.91 and 0.93 eV off (root mean square). Half of the valence offsets were within 0.38 eV, but 19 missed by over 1 eV, and the worst by 3.9 eV. Sorted afterwards, those with a face that is said to be made neutral by a partly filled plane, or with a warning of a field, did no better than predicting no change, and those with a gap of over 6 eV were about 1.2 eV off. The work and the dipole are unchecked. About a fifth of the library was added after this comparison: most of its magnets, ordered alloys and semimetals, every crystal of over 24 atoms, and those with Pr, Nd or a noble gas.", "properties": {"valence offset": {"bar": "missed, with a mean error in a change of 0.92 eV, against a bar of 0.35 and 1.76 for predicting no change", "least_change_taken_as_resolved": "0.95 eV"}, "conduction offset": {"bar": "missed, with a mean error in a change of 0.70 eV, against a bar of 0.35 and 1.42 for predicting no change", "least_change_taken_as_resolved": "0.95 eV"}}}, "warnings": ["Nothing tests how far the two crystals would react in time, or whether this interface could be grown. Other faces, endings or oxygen contents can give very different values."], "caution": "Some of these results are doubtful; see the notes after them.", "substrate": {"formula": "OsAs2", "space_group": "Pnnm", "lattice_lengths_A": [5.411, 6.197, 3.027], "face": "(010)", "cells_in_the_ending": 1, "outer_planes_before_relaxing": "As, Os at 0.8 Å, As at 1.7 Å", "on_the_relaxed_bare_face": "each element's outermost atom lies at a depth of 0.0 Å for As and 1.0 Å for Os", "hse06_gap_eV": 1.25, "r2scan_rvv10_gap_without_spin_orbit_coupling_eV": 0.81, "spin_orbit_coupling_included": true, "bare_ionisation_energy_eV": 5.85, "bare_electron_affinity_eV": 4.6}, "film": {"formula": "LaTaO4", "space_group": "P2_1/c", "lattice_lengths_A": [7.617, 5.561, 7.799], "face": "(001)", "cells_in_the_ending": 1, "outer_planes_before_relaxing": "O, La at 0.3 Å, O₂ at 0.8 Å, TaO at 1.2 Å", "on_the_relaxed_bare_face": "each element's outermost atom lies at a depth of 0.0 Å for O, 0.3 Å for La and 1.2 Å for Ta", "note": "The lattice lengths are the unstrained crystal's, and the bare levels the strained film's.", "hse06_gap_eV": 5.0, "r2scan_rvv10_gap_without_spin_orbit_coupling_eV": 3.98, "spin_orbit_coupling_included": true, "bare_ionisation_energy_eV": 6.8, "bare_electron_affinity_eV": 1.8}, "fit": "2 cells of LaTaO₄(001) on 5 of OsAs₂(010), with [010] along [100], in 81.9 Å² and 240 atoms; the film is strained by −0.6% and −2.7% in the plane and +2.2% along its normal", "values": {"valence_offset_eV": -2.76, "conduction_offset_eV": 0.98, "work_of_separation_J_per_m2": 0.56, "shortest_distance_across_A": 1.79, "interface_dipole_eV": -1.81, "alignment": "straddling (type I), with the lower conduction edge in OsAs₂ and the higher valence edge in OsAs₂"}, "standard_errors": {}, "definitions": {"valence_offset_eV": "The film's valence edge less the substrate's.", "conduction_offset_eV": "The film's conduction edge less the substrate's.", "work_of_separation_J_per_m2": "The energy to part the interface into two relaxed slabs, with the film still strained.", "shortest_distance_across_A": "The shortest distance between an atom of the substrate and one of the film.", "interface_dipole_eV": "How far joining raises the film's levels against the substrate's, from where a common vacuum level puts them."}, "search": ["the learned potential PET-MAD, with D3's dispersion, relaxed 32 placings, and has a work of separation of 0.70 J/m² for this one", "OsAs₂ ends, before relaxing and in one cell of its face, in As, Os at 0.8 Å, As at 1.7 Å", "LaTaO₄ ends, before relaxing and in one cell of its face, in O, La at 0.3 Å, O₂ at 0.8 Å, TaO at 1.2 Å"], "other_endings": [], "bonding": "shortest distance across 1.79 Å (O–As, the film's atom first); contacts within 1.17 times their covalent radii and 0.7 Å of both atoms' shortest: O–As 1.2 per nm² at 1.79 Å, La–Os 3.7 per nm² at 3.22–3.62 Å, La–As 4.9 per nm² at 3.38–3.68 Å", "structure": {"cell_A": [[0.0, 5.411, 0.0], [-15.137, 0.0, 0.0], [0.0, 0.0, 57.6]], "symbols": "As Os As As Os As As Os As As Os As As Os As As Os As As Os As As Os As As Os As As Os As As Os As As Os As As Os As As Os As As Os As As Os As As Os As As Os As As Os As As Os As As Os As As Os As As Os As As Os As As Os As As Os As As Os As As Os As As Os As As Os As As Os As As Os As As Os As As Os As As Os As As Os As As Os As As Os As As Os As As Os As O La O O Ta O O Ta O O La O O La O O Ta O O Ta O O La O O La O O Ta O O Ta O O La O O La O O Ta O O Ta O O La O O La O O Ta O O Ta O O La O O La O O Ta O O Ta O O La O O La O O Ta O O Ta O O La O O La O O Ta O O Ta O O La O O La O O Ta O O Ta O O La O O La O O Ta O O Ta O O La O", "substrate_atoms": 120, "positions_from_the_learned_potential_A": [[-12.11, 4.47, 7.0], [-10.6, 2.79, 8.02], [-12.11, 0.96, 8.7], [-10.59, 3.62, 10.19], [-12.11, 0.01, 11.0], [-10.59, 1.75, 11.83], [-12.11, 4.49, 13.26], [-10.6, 2.71, 14.08], [-12.11, 0.92, 14.91], [-10.6, 3.63, 16.35], [-12.11, 0.0, 17.18], [-10.6, 1.78, 18.01], [-12.11, 4.49, 19.45], [-10.6, 2.71, 20.28], [-12.11, 0.92, 21.11], [-10.6, 3.63, 22.55], [-12.11, 0.0, 23.38], [-10.6, 1.78, 24.21], [-12.11, 4.46, 25.63], [-10.6, 2.72, 26.46], [-12.1, 0.93, 27.27], [-10.58, 3.66, 28.72], [-12.08, 0.05, 29.48], [-10.57, 1.78, 30.39], [-9.08, 4.47, 7.0], [-7.57, 2.79, 8.02], [-9.08, 0.96, 8.7], [-7.57, 3.62, 10.19], [-9.08, 0.01, 11.0], [-7.57, 1.75, 11.83], [-9.08, 4.49, 13.26], [-7.57, 2.71, 14.08], [-9.08, 0.92, 14.91], [-7.57, 3.63, 16.35], [-9.08, 0.0, 17.18], [-7.57, 1.78, 18.01], [-9.08, 4.49, 19.45], [-7.57, 2.71, 20.28], [-9.08, 0.92, 21.11], [-7.57, 3.63, 22.55], [-9.08, 0.0, 23.38], [-7.57, 1.78, 24.21], [-9.08, 4.46, 25.62], [-7.57, 2.72, 26.46], [-9.08, 0.92, 27.26], [-7.57, 3.67, 28.76], [-9.1, 0.09, 29.45], [-7.6, 1.76, 30.42], [-6.06, 4.47, 7.0], [-4.54, 2.79, 8.02], [-6.05, 0.96, 8.7], [-4.54, 3.62, 10.19], [-6.05, 0.01, 11.0], [-4.54, 1.75, 11.83], [-6.05, 4.49, 13.26], [-4.54, 2.71, 14.08], [-6.05, 0.92, 14.91], [-4.54, 3.63, 16.35], [-6.05, 0.0, 17.18], [-4.54, 1.78, 18.01], [-6.05, 4.49, 19.45], [-4.54, 2.71, 20.28], [-6.05, 0.92, 21.11], [-4.54, 3.63, 22.55], [-6.05, 0.0, 23.38], [-4.54, 1.78, 24.21], [-6.06, 4.46, 25.63], [-4.54, 2.72, 26.48], [-6.05, 0.93, 27.27], [-4.54, 3.69, 28.78], [-6.09, 0.1, 29.46], [-4.54, 1.77, 30.46], [-3.03, 4.47, 7.0], [-1.52, 2.79, 8.02], [-3.03, 0.96, 8.7], [-1.51, 3.62, 10.19], [-3.03, 0.01, 11.0], [-1.51, 1.75, 11.83], [-3.03, 4.49, 13.26], [-1.51, 2.71, 14.08], [-3.03, 0.92, 14.91], [-1.51, 3.63, 16.35], [-3.03, 0.0, 17.18], [-1.51, 1.78, 18.01], [-3.03, 4.49, 19.45], [-1.51, 2.71, 20.28], [-3.03, 0.92, 21.11], [-1.51, 3.63, 22.55], [-3.03, 0.0, 23.38], [-1.51, 1.78, 24.21], [-3.03, 4.46, 25.63], [-1.52, 2.72, 26.46], [-3.03, 0.93, 27.27], [-1.52, 3.67, 28.75], [-2.96, 0.12, 29.47], [-1.5, 1.83, 30.46], [-0.0, 4.47, 7.0], [-13.63, 2.79, 8.02], [-15.14, 0.96, 8.7], [-13.62, 3.62, 10.19], [-15.14, 0.01, 11.0], [-13.62, 1.75, 11.83], [0.0, 4.49, 13.26], [-13.62, 2.71, 14.08], [0.0, 0.92, 14.91], [-13.62, 3.63, 16.35], [0.0, 0.0, 17.18], [-13.62, 1.78, 18.01], [0.0, 4.49, 19.45], [-13.62, 2.71, 20.28], [0.0, 0.92, 21.11], [-13.62, 3.63, 22.55], [0.0, 0.0, 23.38], [-13.62, 1.78, 24.21], [-0.0, 4.47, 25.64], [-13.63, 2.71, 26.49], [-0.01, 0.93, 27.29], [-13.64, 3.71, 28.76], [-0.05, 0.08, 29.49], [-13.61, 1.74, 30.31], [-11.93, 4.97, 50.6], [-13.11, 1.62, 50.32], [-0.28, 3.05, 50.09], [-15.12, 0.54, 49.9], [-1.42, 1.77, 49.39], [-10.7, 2.57, 49.73], [-2.21, 5.37, 48.76], [-11.45, 4.42, 48.89], [-12.97, 3.12, 48.56], [-12.72, 0.38, 48.33], [-14.9, 4.42, 48.09], [-1.13, 2.32, 47.62], [-11.14, 4.07, 46.78], [-12.26, 1.9, 46.5], [-14.73, 0.44, 46.17], [-14.3, 3.05, 45.96], [-0.74, 1.87, 45.69], [-2.41, 0.92, 45.59], [-1.48, 3.59, 44.98], [-10.7, 4.58, 44.8], [-12.3, 0.36, 44.63], [-11.93, 3.17, 44.44], [-14.26, 4.58, 44.12], [-0.38, 1.34, 43.77], [-2.78, 4.93, 42.93], [-11.61, 1.69, 42.59], [-13.91, 3.09, 42.27], [-13.57, 0.49, 42.08], [-0.02, 1.69, 41.91], [-1.68, 2.68, 41.72], [-0.73, 5.4, 41.08], [-2.38, 4.38, 40.9], [-11.54, 3.19, 40.73], [-11.17, 0.38, 40.54], [-13.49, 4.41, 40.22], [-14.73, 2.22, 39.87], [-2.02, 4.06, 39.03], [-10.83, 1.85, 38.68], [-13.16, 0.48, 38.36], [-12.78, 3.08, 38.17], [-14.37, 1.89, 38.0], [-0.89, 0.87, 37.82], [-15.1, 3.59, 37.16], [-1.64, 4.58, 37.1], [-10.79, 0.34, 36.81], [-2.81, 3.17, 36.64], [-12.72, 4.53, 36.23], [-13.95, 1.33, 35.91], [-1.26, 5.03, 35.18], [-2.71, 1.75, 34.68], [-12.39, 3.0, 34.3], [-12.18, 0.36, 34.11], [-13.72, 1.65, 33.98], [-0.19, 2.72, 34.0], [-14.52, 0.01, 33.01], [-1.04, 4.5, 33.38], [-2.52, 3.33, 32.95], [-2.22, 0.4, 32.78], [-11.66, 4.3, 32.32], [-13.37, 2.35, 31.98], [-4.36, 4.97, 50.6], [-5.54, 1.62, 50.32], [-7.84, 3.05, 50.09], [-7.55, 0.54, 49.9], [-8.98, 1.77, 49.39], [-3.13, 2.57, 49.73], [-9.77, 5.37, 48.76], [-3.88, 4.42, 48.89], [-5.4, 3.12, 48.56], [-5.16, 0.38, 48.33], [-7.33, 4.42, 48.09], [-8.7, 2.32, 47.62], [-3.57, 4.07, 46.78], [-4.69, 1.9, 46.5], [-7.16, 0.44, 46.17], [-6.74, 3.05, 45.96], [-8.31, 1.87, 45.69], [-9.98, 0.92, 45.59], [-9.05, 3.59, 44.98], [-3.13, 4.58, 44.8], [-4.73, 0.36, 44.63], [-4.37, 3.17, 44.44], [-6.69, 4.58, 44.12], [-7.95, 1.34, 43.77], [-10.35, 4.93, 42.93], [-4.04, 1.69, 42.59], [-6.34, 3.09, 42.27], [-6.0, 0.49, 42.08], [-7.59, 1.69, 41.91], [-9.24, 2.68, 41.72], [-8.3, 5.4, 41.08], [-9.95, 4.38, 40.9], [-3.97, 3.19, 40.73], [-3.61, 0.38, 40.54], [-5.93, 4.41, 40.22], [-7.16, 2.22, 39.87], [-9.59, 4.06, 39.03], [-3.26, 1.85, 38.68], [-5.59, 0.48, 38.36], [-5.21, 3.08, 38.17], [-6.81, 1.89, 38.0], [-8.46, 0.87, 37.82], [-7.51, 3.64, 37.3], [-9.18, 4.57, 37.04], [-3.21, 0.35, 36.84], [-10.39, 3.17, 36.59], [-5.2, 4.61, 36.32], [-6.31, 1.4, 36.08], [-8.67, 5.07, 35.22], [-10.16, 1.59, 34.67], [-4.83, 3.12, 34.43], [-4.66, 0.54, 34.25], [-6.31, 1.86, 34.16], [-7.96, 2.7, 34.74], [-6.93, 0.36, 33.15], [-8.29, 4.27, 33.43], [-9.75, 3.1, 32.95], [-9.59, 0.12, 32.77], [-4.56, 4.5, 32.47], [-6.72, 3.25, 32.69]], "relaxed_positions_A": [[-12.11, 4.47, 7.0], [-10.6, 2.79, 8.02], [-12.11, 0.96, 8.7], [-10.59, 3.62, 10.19], [-12.11, 0.01, 11.0], [-10.59, 1.75, 11.83], [-12.11, 4.49, 13.26], [-10.6, 2.71, 14.08], [-12.11, 0.92, 14.91], [-10.6, 3.63, 16.35], [-12.11, 0.0, 17.18], [-10.6, 1.78, 18.01], [-12.11, 4.49, 19.45], [-10.6, 2.71, 20.28], [-12.11, 0.92, 21.11], [-10.6, 3.63, 22.55], [-12.11, 0.0, 23.38], [-10.6, 1.78, 24.21], [-12.11, 4.47, 25.63], [-10.61, 2.7, 26.46], [-12.1, 0.91, 27.27], [-10.6, 3.62, 28.74], [-12.1, 0.03, 29.48], [-10.59, 1.74, 30.45], [-9.08, 4.47, 7.0], [-7.57, 2.79, 8.02], [-9.08, 0.96, 8.7], [-7.57, 3.62, 10.19], [-9.08, 0.01, 11.0], [-7.57, 1.75, 11.83], [-9.08, 4.49, 13.26], [-7.57, 2.71, 14.08], [-9.08, 0.92, 14.91], [-7.57, 3.63, 16.35], [-9.08, 0.0, 17.18], [-7.57, 1.78, 18.01], [-9.08, 4.49, 19.45], [-7.57, 2.71, 20.28], [-9.08, 0.92, 21.11], [-7.57, 3.63, 22.55], [-9.08, 0.0, 23.38], [-7.57, 1.78, 24.21], [-9.08, 4.46, 25.63], [-7.55, 2.71, 26.47], [-9.08, 0.92, 27.27], [-7.57, 3.63, 28.77], [-9.1, 0.06, 29.43], [-7.63, 1.74, 30.48], [-6.06, 4.47, 7.0], [-4.54, 2.79, 8.02], [-6.05, 0.96, 8.7], [-4.54, 3.62, 10.19], [-6.05, 0.01, 11.0], [-4.54, 1.75, 11.83], [-6.05, 4.49, 13.26], [-4.54, 2.71, 14.08], [-6.05, 0.92, 14.91], [-4.54, 3.63, 16.35], [-6.05, 0.0, 17.18], [-4.54, 1.78, 18.01], [-6.05, 4.49, 19.45], [-4.54, 2.71, 20.28], [-6.05, 0.92, 21.11], [-4.54, 3.63, 22.55], [-6.05, 0.0, 23.38], [-4.54, 1.78, 24.21], [-6.05, 4.47, 25.64], [-4.54, 2.71, 26.49], [-6.05, 0.93, 27.29], [-4.54, 3.68, 28.78], [-6.1, 0.09, 29.47], [-4.55, 1.75, 30.49], [-3.03, 4.47, 7.0], [-1.52, 2.79, 8.02], [-3.03, 0.96, 8.7], [-1.51, 3.62, 10.19], [-3.03, 0.01, 11.0], [-1.51, 1.75, 11.83], [-3.03, 4.49, 13.26], [-1.51, 2.71, 14.08], [-3.03, 0.92, 14.91], [-1.51, 3.63, 16.35], [-3.03, 0.0, 17.18], [-1.51, 1.78, 18.01], [-3.03, 4.49, 19.45], [-1.51, 2.71, 20.28], [-3.03, 0.92, 21.11], [-1.51, 3.63, 22.55], [-3.03, 0.0, 23.38], [-1.51, 1.78, 24.21], [-3.03, 4.47, 25.64], [-1.53, 2.71, 26.47], [-3.04, 0.93, 27.29], [-1.51, 3.64, 28.76], [-2.97, 0.1, 29.48], [-1.47, 1.8, 30.52], [-0.0, 4.47, 7.0], [-13.63, 2.79, 8.02], [-15.14, 0.96, 8.7], [-13.62, 3.62, 10.19], [-15.14, 0.01, 11.0], [-13.62, 1.75, 11.83], [0.0, 4.49, 13.26], [-13.62, 2.71, 14.08], [0.0, 0.92, 14.91], [-13.62, 3.63, 16.35], [0.0, 0.0, 17.18], [-13.62, 1.78, 18.01], [0.0, 4.49, 19.45], [-13.62, 2.71, 20.28], [0.0, 0.92, 21.11], [-13.62, 3.63, 22.55], [0.0, 0.0, 23.38], [-13.62, 1.78, 24.21], [0.0, 4.46, 25.65], [-13.62, 2.68, 26.5], [-0.01, 0.92, 27.3], [-13.61, 3.68, 28.78], [-0.01, 0.06, 29.49], [-13.58, 1.71, 30.35], [-11.92, 4.93, 50.68], [-13.1, 1.58, 50.4], [-0.26, 3.01, 50.17], [-15.1, 0.5, 49.98], [-1.4, 1.73, 49.48], [-10.69, 2.53, 49.81], [-2.19, 5.33, 48.85], [-11.43, 4.38, 48.97], [-12.96, 3.08, 48.65], [-12.71, 0.34, 48.41], [-14.88, 4.38, 48.18], [-1.12, 2.28, 47.71], [-11.12, 4.03, 46.86], [-12.25, 1.86, 46.58], [-14.72, 0.41, 46.25], [-14.29, 3.01, 46.05], [-0.72, 1.83, 45.77], [-2.4, 0.88, 45.68], [-1.46, 3.55, 45.07], [-10.68, 4.54, 44.89], [-12.28, 0.32, 44.72], [-11.92, 3.14, 44.53], [-14.24, 4.54, 44.2], [-0.37, 1.3, 43.86], [-2.76, 4.89, 43.02], [-11.59, 1.65, 42.67], [-13.9, 3.05, 42.35], [-13.55, 0.45, 42.16], [-0.01, 1.65, 41.99], [-1.66, 2.64, 41.81], [-0.72, 5.36, 41.17], [-2.37, 4.34, 40.98], [-11.53, 3.15, 40.81], [-11.16, 0.34, 40.62], [-13.48, 4.38, 40.3], [-14.72, 2.18, 39.96], [-2.01, 4.02, 39.11], [-10.81, 1.81, 38.76], [-13.14, 0.44, 38.44], [-12.77, 3.04, 38.25], [-14.36, 1.85, 38.09], [-0.87, 0.83, 37.9], [-15.08, 3.56, 37.25], [-1.63, 4.54, 37.17], [-10.78, 0.3, 36.89], [-2.79, 3.12, 36.72], [-12.71, 4.48, 36.33], [-13.94, 1.28, 35.99], [-1.24, 4.99, 35.25], [-2.69, 1.7, 34.75], [-12.39, 2.95, 34.38], [-12.16, 0.31, 34.22], [-13.72, 1.59, 34.07], [-0.19, 2.66, 34.07], [-14.49, -0.05, 33.12], [-1.02, 4.44, 33.46], [-2.51, 3.28, 33.03], [-2.19, 0.35, 32.84], [-11.66, 4.25, 32.44], [-13.36, 2.28, 32.03], [-4.35, 4.93, 50.68], [-5.53, 1.58, 50.4], [-7.83, 3.01, 50.17], [-7.54, 0.5, 49.98], [-8.97, 1.73, 49.48], [-3.12, 2.53, 49.81], [-9.76, 5.33, 48.85], [-3.86, 4.38, 48.97], [-5.39, 3.08, 48.65], [-5.14, 0.34, 48.41], [-7.32, 4.38, 48.18], [-8.69, 2.28, 47.71], [-3.55, 4.03, 46.86], [-4.68, 1.86, 46.58], [-7.15, 0.41, 46.25], [-6.72, 3.01, 46.05], [-8.29, 1.83, 45.77], [-9.97, 0.88, 45.68], [-9.03, 3.55, 45.07], [-3.12, 4.54, 44.89], [-4.71, 0.32, 44.72], [-4.35, 3.14, 44.53], [-6.67, 4.54, 44.2], [-7.93, 1.3, 43.86], [-10.33, 4.89, 43.02], [-4.02, 1.65, 42.67], [-6.33, 3.05, 42.35], [-5.98, 0.45, 42.16], [-7.57, 1.65, 41.99], [-9.23, 2.64, 41.81], [-8.29, 5.36, 41.17], [-9.94, 4.34, 40.98], [-3.96, 3.15, 40.81], [-3.59, 0.34, 40.62], [-5.91, 4.38, 40.3], [-7.15, 2.18, 39.96], [-9.57, 4.02, 39.11], [-3.24, 1.81, 38.76], [-5.58, 0.44, 38.44], [-5.2, 3.04, 38.25], [-6.79, 1.85, 38.09], [-8.44, 0.83, 37.9], [-7.49, 3.61, 37.39], [-9.17, 4.53, 37.13], [-3.19, 0.31, 36.91], [-10.38, 3.13, 36.66], [-5.19, 4.56, 36.41], [-6.32, 1.35, 36.16], [-8.66, 5.03, 35.29], [-10.15, 1.55, 34.75], [-4.8, 3.06, 34.52], [-4.65, 0.48, 34.33], [-6.29, 1.82, 34.25], [-7.94, 2.68, 34.82], [-6.93, 0.34, 33.22], [-8.29, 4.23, 33.51], [-9.73, 3.06, 33.03], [-9.58, 0.09, 32.84], [-4.53, 4.45, 32.56], [-6.7, 3.22, 32.79]], "largest_force_eV_per_A": 0.067}, "notes_on_the_results": {"warnings": ["In the slab of LaTaO₄, the elements' potentials have shifted from the bulk's by amounts that differ by 0.26 eV, and their mean places its edges.", "The joined cell has next to no gap in r²SCAN, so the offsets depend on how the states there are filled.", "The joined cell has rearranged, moving an atom of O in LaTaO₄ by 1.6 Å, and another search could end elsewhere."]}, "run_times": ["structure search with the learned potential PET-MAD and D3 (240 atoms): 485 s on 16 vCPUs (AMD EPYC).", "r²SCAN+rVV10 potentials and edges of a bulk crystal in our DFT code, 2 runs (6 to 24 atoms): 8 to 11 s each on 16 vCPUs (AMD EPYC, Intel Xeon).", "HSE06 band edges of a bulk crystal in our DFT code (6 atoms): 9 s on 16 vCPUs (AMD EPYC).", "HSE06 band edges of a bulk crystal in our DFT code (24 atoms): 14 s on 60 vCPUs (AMD EPYC).", "r²SCAN+rVV10 relaxation of a slab in our DFT code, 3 runs (120 to 240 atoms): 169 to 3,279 s each on 16 vCPUs (AMD EPYC, Intel Xeon).", "r²SCAN+rVV10 single point of a slab in our DFT code, 3 runs (120 to 240 atoms): 48 to 760 s each on 16 vCPUs (AMD EPYC, Intel Xeon)."]}